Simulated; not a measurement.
{"series": "Selective deposition: each precursor on a layer of Hhfac [hexafluoroacetylacetone (enol)] on bare TiN(100)", "what_changes": "the precursor", "about": "These values are gathered from the members' own records, and the series may have further members that aren't given here. A pair of members is compared in the methods that have both. The methods disagree on it if two put it in opposite orders, each by more than any stated margin, and it's otherwise too close to tell if one is within that margin. Signs are counted likewise. A percentage is null where the mean size is within the margin. Agreement between methods doesn't show that they're right.", "quantities": [{"quantity": "the whole precursor's adsorption energy on the full layer, in eV", "methods_and_checks": ["Plane-wave PAW DFT on slabs in the DFT code. Learned potentials proposed the structures, r²SCAN+rVV10 converged them, and any other method is a single point on those. Energies have no zero-point terms. Each member has the fastest of its searched reactions, by transition-state theory at 250 °C and 10 Pa, so the sort can change along the series. A product can fall back until its by-product leaves, or until a further step uses it up, which is assumed to take a second. An H atom that splits off an arriving molecule on a metal is assumed not to return. The layer is one packing in a small periodic cell, on an ideal slab, and a missing molecule repeats in every cell. A real layer has a range of gaps, and boundaries and dirt, and can spread aside to make room. A co-reactant can also change it, as by hydrolysing a silane's remaining ligands. So these numbers don't say whether a real film grows. No barrier in a layer has been checked against a measurement. Forty cases on layers were searched again, from another seed and with twice the effort. In r²SCAN+rVV10, 76 bound states moved by 0.06 eV on average (5% of the binding), and three were lower by 0.2 to 0.9 eV. 126 reactions' tops moved by 0.15 eV (13% of their mean distance from the gas's level): 12 were lower by 0.2 to 1.3 eV, and 14 higher by 0.2 to 1.0. So the fastest rate at 250 °C moved over a hundredfold on 17 of 75 faces. Both searches share their potentials and their rules for sites, and can miss the same path. These are calculated steps on ideal slabs, and no forecast of whether or where a film grows, even where the methods agree. A rule that we built on such steps called 22 of 50 published cases of selective deposition rightly (44%), where always saying “no selectivity” gets 25."], "members": [{"member": "Mo(CO)₆ [hexacarbonylmolybdenum]", "r²SCAN+rVV10": -0.46, "rev-vdW-DF2": -0.33, "optB88-vdW": -0.54}, {"member": "MoCl₅ [molybdenum pentachloride]", "note": "It's held by a transfer of charge, with no bond, and so this depends on its coverage.", "r²SCAN+rVV10": -0.83, "rev-vdW-DF2": -0.6, "optB88-vdW": -0.82}, {"member": "MoO₂Cl₂ [dichlorodioxomolybdenum]", "r²SCAN+rVV10": -0.41, "rev-vdW-DF2": -0.28, "optB88-vdW": -0.45}, {"member": "Ru(EtCp)₂ [bis(ethylcyclopentadienyl)ruthenium]", "r²SCAN+rVV10": -0.64, "rev-vdW-DF2": -0.51, "optB88-vdW": -0.85}]}, {"quantity": "the energy of the fastest reaction's top on the full layer, from the reactants, in eV"}, {"quantity": "the whole precursor's adsorption energy on the layer with one molecule missing, in eV", "methods_and_checks": ["Plane-wave PAW DFT on slabs in the DFT code. Learned potentials proposed the structures, r²SCAN+rVV10 converged them, and any other method is a single point on those. Energies have no zero-point terms. Each member has the fastest of its searched reactions, by transition-state theory at 250 °C and 10 Pa, so the sort can change along the series. A product can fall back until its by-product leaves, or until a further step uses it up, which is assumed to take a second. An H atom that splits off an arriving molecule on a metal is assumed not to return. The layer is one packing in a small periodic cell, on an ideal slab, and a missing molecule repeats in every cell. A real layer has a range of gaps, and boundaries and dirt, and can spread aside to make room. A co-reactant can also change it, as by hydrolysing a silane's remaining ligands. So these numbers don't say whether a real film grows. No barrier in a layer has been checked against a measurement. Forty cases on layers were searched again, from another seed and with twice the effort. In r²SCAN+rVV10, 76 bound states moved by 0.06 eV on average (5% of the binding), and three were lower by 0.2 to 0.9 eV. 126 reactions' tops moved by 0.15 eV (13% of their mean distance from the gas's level): 12 were lower by 0.2 to 1.3 eV, and 14 higher by 0.2 to 1.0. So the fastest rate at 250 °C moved over a hundredfold on 17 of 75 faces. Both searches share their potentials and their rules for sites, and can miss the same path. These are calculated steps on ideal slabs, and no forecast of whether or where a film grows, even where the methods agree. A rule that we built on such steps called 22 of 50 published cases of selective deposition rightly (44%), where always saying “no selectivity” gets 25."], "members": [{"member": "Mo(CO)₆ [hexacarbonylmolybdenum]", "r²SCAN+rVV10": -0.8, "rev-vdW-DF2": -0.11, "optB88-vdW": -0.63}, {"member": "MoCl₅ [molybdenum pentachloride]", "r²SCAN+rVV10": -4.69, "rev-vdW-DF2": -3.84, "optB88-vdW": -4.17}, {"member": "MoO₂Cl₂ [dichlorodioxomolybdenum]", "r²SCAN+rVV10": -2.97, "rev-vdW-DF2": -2.25, "optB88-vdW": -2.57}, {"member": "Ru(EtCp)₂ [bis(ethylcyclopentadienyl)ruthenium]", "r²SCAN+rVV10": -0.68, "rev-vdW-DF2": -0.51, "optB88-vdW": -0.84}, {"member": "RuO₄ [ruthenium tetroxide]", "r²SCAN+rVV10": -7.7, "rev-vdW-DF2": -6.21, "optB88-vdW": -6.69}]}, {"quantity": "the energy of the fastest reaction's top on the layer with one molecule missing, from the reactants, in eV"}]}